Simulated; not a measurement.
{"material": "Pnma SrHfO₃(101) on Fm-3m SrO(100)", "family": "junctions of semiconductors and insulators", "design": {"substrate": "SrO", "film": "SrHfO3", "fit": 1}, "method": "One abrupt interface between two stoichiometric slabs in vacuum, at 0 K, with the film strained to the substrate. Indices are on the axes of each space group's standard setting. Each crystal was relaxed beforehand in r²SCAN+rVV10 in VASP. The learned potential PET-MAD ranked its faces and endings, and with D3 chose the arrangement, and but for magnetic metals and some other magnets set the film's thinning and inner displacements and each slab's far face, which DFT holds as they are. r²SCAN+rVV10 in our DFT code (PAW, 480 eV, dipole correction) relaxed up to 6 Å on each side of the interface, and the same atoms of each slab alone, for up to three pairs of endings. The values are those of the pair with the highest work of separation less the cost of its two cuts, which is the potential's less what the bare slabs gain in DFT. Band edges are those of the unstrained bulk crystals in HSE06, plus any spin–orbit shift from r²SCAN in VASP, lined up by the atoms' potentials in each slab's middle, and followed to the interface along any field there.", "check_against_measurements": {"summary": "The valence offsets were compared with published measurements on 103 pairs, whatever face was measured, and the conduction offsets on 40, many of them derived from measured gaps. They were 0.91 and 0.93 eV off (root mean square). Half of the valence offsets were within 0.38 eV, but 19 missed by over 1 eV, and the worst by 3.9 eV. Sorted afterwards, those with a face that is said to be made neutral by a partly filled plane, or with a warning of a field, did no better than predicting no change, and those with a gap of over 6 eV were about 1.2 eV off. The work and the dipole are unchecked. About a fifth of the library was added after this comparison: most of its magnets, ordered alloys and semimetals, every crystal of over 24 atoms, and those with Pr, Nd or a noble gas.", "properties": {"valence offset": {"bar": "missed, with a mean error in a change of 0.92 eV, against a bar of 0.35 and 1.76 for predicting no change", "least_change_taken_as_resolved": "0.95 eV"}, "conduction offset": {"bar": "missed, with a mean error in a change of 0.70 eV, against a bar of 0.35 and 1.42 for predicting no change", "least_change_taken_as_resolved": "0.95 eV"}}}, "known_limit": "Our DFT code often warns that a k-mesh, which is shifted off Γ, lacks the crystal's symmetry. For 107 bulk crystals with that warning, the HSE06 gaps were within 0.1 eV of VASP's. Its effect on the slabs is untested.", "warnings": ["Nothing tests how far the two crystals would react in time, or whether this interface could be grown. Other faces, endings or oxygen contents can give very different values."], "substrate": {"formula": "SrO", "space_group": "Fm-3m", "lattice_lengths_A": [5.149, 5.149, 5.149], "face": "(100)", "cells_in_the_ending": 1, "outer_planes_before_relaxing": "SrO, SrO at 2.6 Å", "on_the_relaxed_bare_face": "each element's outermost atom lies at a depth of 0.0 Å for Sr and 0.1 Å for O", "hse06_gap_eV": 4.77, "r2scan_rvv10_gap_without_spin_orbit_coupling_eV": 3.75, "spin_orbit_coupling_included": true, "bare_ionisation_energy_eV": 4.81, "bare_electron_affinity_eV": 0.04}, "film": {"formula": "SrHfO3", "space_group": "Pnma", "lattice_lengths_A": [5.779, 8.146, 5.761], "face": "(101)", "cells_in_the_ending": 1, "outer_planes_before_relaxing": "O₄, Hf₄O₃ at 0.4 Å, O at 0.7 Å, Sr₄O₄ at 2.4 Å", "on_the_relaxed_bare_face": "each element's outermost atom lies at a depth of 0.0 Å for O, 0.4 Å for Hf and 2.1 Å for Sr", "note": "The lattice lengths are the unstrained crystal's, and the bare levels the strained film's.", "hse06_gap_eV": 5.74, "r2scan_rvv10_gap_without_spin_orbit_coupling_eV": 4.77, "spin_orbit_coupling_included": true, "bare_ionisation_energy_eV": 6.79, "bare_electron_affinity_eV": 1.05}, "fit": "1 cell of SrHfO₃(101) on 5 of SrO(100), with [10-1] along [01-3], in 66.3 Å² and 170 atoms; the film is strained by −0.1% and −0.2% in the plane and +0.2% along its normal", "values": {"valence_offset_eV": 0.26, "conduction_offset_eV": 1.23, "work_of_separation_J_per_m2": 1.17, "shortest_distance_across_A": 2.2, "interface_dipole_eV": 2.24, "alignment": "staggered (type II), with the lower conduction edge in SrO and the higher valence edge in SrHfO₃"}, "standard_errors": {}, "definitions": {"valence_offset_eV": "The film's valence edge less the substrate's.", "conduction_offset_eV": "The film's conduction edge less the substrate's.", "work_of_separation_J_per_m2": "The energy to part the interface into two relaxed slabs, with the film still strained.", "shortest_distance_across_A": "The shortest distance between an atom of the substrate and one of the film.", "interface_dipole_eV": "How far joining raises the film's levels against the substrate's, from where a common vacuum level puts them."}, "search": ["the learned potential PET-MAD, with D3's dispersion, relaxed 32 placings of 2 pairs of endings, and has a work of separation of 1.23 J/m² for this one", "SrO ends, before relaxing and in one cell of its face, in SrO, SrO at 2.6 Å", "SrHfO₃ ends, before relaxing and in one cell of its face, in O₄, Hf₄O₃ at 0.4 Å, O at 0.7 Å, Sr₄O₄ at 2.4 Å"], "other_endings": ["in the same DFT with SrHfO₃ ending in Sr₄O₄, O₄ at 1.9 Å, Hf₄O₃ at 2.3 Å, O at 2.5 Å, which ranks 0.47 J/m² behind: valence offset −0.38 eV, conduction offset +0.58 eV, dipole +0.04 eV and work of separation 0.70 J/m², with a bare ionisation energy of 5.23 eV for SrHfO₃ and O–Sr nearest across (its joined cell's furthest atom, of Sr, moved 0.90 Å)"], "bonding": "shortest distance across 2.20 Å (Hf–O, the film's atom first); contacts within 1.17 times their covalent radii and 0.7 Å of both atoms' shortest: Hf–O 6.0 per nm² at 2.20–2.53 Å, O–Sr 10.6 per nm² at 2.43–2.81 Å, Hf–Sr 1.5 per nm² at 3.19 Å", "structure": {"cell_A": [[3.641, 7.282, 0.0], [-7.282, 3.641, 0.0], [0.0, 0.0, 50.4]], "symbols": "Sr O Sr O Sr O Sr O Sr O Sr O Sr O Sr O Sr O Sr O Sr O Sr O Sr O Sr O Sr O Sr O Sr O Sr O Sr O Sr O Sr O Sr O Sr O Sr O Sr O Sr O Sr O Sr O Sr O Sr O Sr O Sr O Sr O Sr O Sr O Sr Sr O O O O Sr Sr O O O O Hf Hf Hf Hf O O O O Sr Sr O O O O Sr Sr O O O O Hf Hf Hf Hf O O O O Sr Sr O O O O Sr Sr O O O O Hf Hf Hf Hf O O O O Sr Sr O O O O Sr Sr O O O O Hf Hf Hf Hf O O O O Sr Sr O O O O Sr Sr O O O O Hf Hf Hf Hf O O O O", "substrate_atoms": 70, "positions_from_the_learned_potential_A": [[-3.64, 3.64, 7.02], [-1.82, 5.46, 7.09], [-1.82, 5.46, 9.57], [-3.64, 3.64, 9.57], [-3.64, 3.64, 12.15], [-1.82, 5.46, 12.15], [-1.82, 5.46, 14.73], [-3.64, 3.64, 14.73], [-3.64, 3.64, 17.3], [-1.82, 5.46, 17.3], [-1.83, 5.47, 19.75], [-3.64, 3.55, 19.88], [-3.21, 3.49, 22.42], [-1.82, 5.46, 22.07], [-3.64, 7.28, 7.02], [-1.82, 9.1, 7.09], [-1.82, 9.1, 9.57], [-3.64, 7.28, 9.57], [-3.64, 7.28, 12.15], [-1.82, 9.1, 12.15], [-1.82, 9.1, 14.73], [-3.64, 7.28, 14.73], [-3.64, 7.28, 17.3], [-1.82, 9.1, 17.3], [-1.9, 9.12, 19.89], [-3.74, 7.28, 19.9], [-3.79, 6.88, 22.43], [-2.33, 8.73, 22.85], [3.64, 7.28, 7.02], [-5.46, 5.46, 7.09], [-5.46, 5.46, 9.57], [-0.0, 0.0, 9.57], [0.0, 0.0, 12.15], [-5.46, 5.46, 12.15], [-5.46, 5.46, 14.73], [0.0, 0.0, 14.73], [0.0, 0.0, 17.3], [-5.46, 5.46, 17.3], [-5.47, 5.37, 19.87], [-7.28, 3.64, 19.81], [-3.63, 10.89, 23.2], [-5.08, 4.87, 22.9], [-0.0, 3.64, 7.02], [1.82, 5.46, 7.09], [1.82, 5.46, 9.57], [-0.0, 3.64, 9.57], [-0.0, 3.64, 12.15], [1.82, 5.46, 12.15], [1.82, 5.46, 14.73], [-0.0, 3.64, 14.73], [-0.0, 3.64, 17.3], [1.82, 5.46, 17.3], [1.84, 5.55, 19.89], [0.08, 3.64, 19.87], [0.14, 4.04, 22.38], [1.48, 6.01, 22.79], [-0.0, 7.28, 7.02], [-1.82, 1.82, 7.09], [-1.82, 1.82, 9.57], [-0.0, 7.28, 9.57], [-0.0, 7.28, 12.15], [-1.82, 1.82, 12.15], [-1.82, 1.82, 14.73], [-0.0, 7.28, 14.73], [-0.0, 7.28, 17.3], [-1.82, 1.82, 17.3], [-1.73, 1.8, 19.87], [-0.0, 7.38, 19.9], [-0.38, 7.4, 22.43], [-1.21, 2.17, 22.87], [-5.41, 7.28, 43.28], [-3.77, 10.57, 43.3], [-4.19, 4.44, 43.36], [-3.1, 8.1, 43.38], [1.16, 5.98, 43.38], [-1.13, 2.91, 43.36], [-3.5, 2.01, 43.2], [-1.82, 5.35, 43.16], [-0.75, 7.49, 41.72], [-2.15, 10.1, 41.53], [2.18, 7.94, 41.53], [-6.16, 5.77, 41.51], [0.9, 6.3, 41.37], [-0.88, 2.65, 41.36], [-4.55, 4.48, 41.36], [-2.69, 8.1, 41.37], [-2.89, 3.2, 41.1], [-3.28, 6.12, 41.14], [-0.32, 4.64, 41.14], [-4.67, 8.75, 41.05], [-3.66, 10.78, 39.4], [-5.5, 7.1, 39.33], [-2.34, 8.2, 39.29], [0.77, 6.64, 39.29], [-4.9, 4.39, 39.27], [-0.74, 2.31, 39.27], [-1.75, 5.5, 39.19], [-3.59, 1.82, 39.15], [-2.61, 3.78, 37.58], [-3.88, 6.44, 37.5], [0.29, 4.35, 37.5], [-4.37, 9.34, 37.46], [-0.89, 2.67, 37.24], [0.93, 6.31, 37.24], [-2.71, 8.13, 37.24], [-4.53, 4.49, 37.24], [-1.04, 6.92, 37.02], [-1.53, 9.82, 36.99], [1.58, 8.26, 36.98], [-6.45, 5.2, 36.91], [-5.47, 7.15, 35.32], [-3.67, 10.76, 35.28], [-4.15, 4.59, 35.2], [-1.03, 3.03, 35.2], [-3.08, 8.04, 35.2], [1.08, 5.95, 35.2], [-3.56, 1.87, 35.12], [-1.76, 5.47, 35.08], [-0.78, 7.43, 33.49], [-2.05, 10.09, 33.41], [2.12, 8.0, 33.42], [-6.19, 5.71, 33.38], [0.94, 6.32, 33.15], [-0.88, 2.68, 33.16], [-4.52, 4.5, 33.16], [-2.7, 8.14, 33.15], [-2.85, 3.29, 32.93], [-3.35, 6.19, 32.9], [-0.23, 4.63, 32.89], [-4.62, 8.85, 32.82], [-3.64, 10.8, 31.23], [-5.48, 7.13, 31.19], [-2.32, 8.24, 31.11], [0.8, 6.68, 31.11], [-4.89, 4.41, 31.11], [-0.74, 2.32, 31.11], [-1.74, 5.52, 31.03], [-3.57, 1.84, 30.99], [-2.6, 3.82, 29.45], [-3.9, 6.51, 29.34], [0.33, 4.35, 29.34], [-4.34, 9.37, 29.18], [-0.89, 2.69, 29.06], [0.93, 6.32, 29.06], [-2.66, 8.15, 29.07], [-4.51, 4.54, 29.07], [-1.04, 6.87, 28.94], [-5.11, 2.57, 28.83], [1.55, 8.28, 28.81], [-6.46, 5.22, 28.73], [-5.4, 7.2, 27.1], [-3.64, 10.83, 27.06], [-4.16, 4.79, 27.05], [-2.71, 7.99, 27.03], [0.92, 5.93, 27.02], [-1.18, 3.04, 27.04], [-3.59, 1.87, 26.91], [-1.75, 5.51, 26.82], [-0.68, 7.34, 24.95], [-5.53, 2.88, 25.35], [1.98, 7.99, 25.31], [0.87, 1.89, 25.4], [1.05, 6.14, 24.99], [-1.04, 2.62, 25.02], [-4.6, 4.71, 25.03], [-2.52, 8.27, 25.0], [-2.91, 3.48, 24.83], [-3.46, 6.41, 24.8], [-0.08, 4.45, 24.76], [-4.4, 9.01, 25.1]], "relaxed_positions_A": [[-3.64, 3.64, 7.02], [-1.82, 5.46, 7.09], [-1.82, 5.46, 9.57], [-3.64, 3.64, 9.57], [-3.64, 3.64, 12.15], [-1.82, 5.46, 12.15], [-1.82, 5.46, 14.73], [-3.64, 3.64, 14.73], [-3.64, 3.64, 17.3], [-1.82, 5.46, 17.3], [-1.83, 5.47, 19.75], [-3.64, 3.56, 19.86], [-3.25, 3.5, 22.4], [-1.83, 5.46, 22.07], [-3.64, 7.28, 7.02], [-1.82, 9.1, 7.09], [-1.82, 9.1, 9.57], [-3.64, 7.28, 9.57], [-3.64, 7.28, 12.15], [-1.82, 9.1, 12.15], [-1.82, 9.1, 14.73], [-3.64, 7.28, 14.73], [-3.64, 7.28, 17.3], [-1.82, 9.1, 17.3], [-1.9, 9.11, 19.92], [-3.73, 7.27, 19.88], [-3.81, 6.96, 22.44], [-2.24, 8.73, 22.8], [3.64, 7.28, 7.02], [-5.46, 5.46, 7.09], [-5.46, 5.46, 9.57], [-0.0, 0.0, 9.57], [0.0, 0.0, 12.15], [-5.46, 5.46, 12.15], [-5.46, 5.46, 14.73], [0.0, 0.0, 14.73], [0.0, 0.0, 17.3], [-5.46, 5.46, 17.3], [-5.47, 5.38, 19.88], [-7.27, 3.65, 19.78], [-3.63, 10.86, 23.18], [-5.1, 4.92, 22.87], [-0.0, 3.64, 7.02], [1.82, 5.46, 7.09], [1.82, 5.46, 9.57], [-0.0, 3.64, 9.57], [0.0, 3.64, 12.15], [1.82, 5.46, 12.15], [1.82, 5.46, 14.73], [0.0, 3.64, 14.73], [0.0, 3.64, 17.3], [1.82, 5.46, 17.3], [1.84, 5.57, 19.94], [0.07, 3.63, 19.85], [0.13, 3.99, 22.35], [1.55, 5.92, 22.55], [-0.0, 7.28, 7.02], [-1.82, 1.82, 7.09], [-1.82, 1.82, 9.57], [-0.0, 7.28, 9.57], [0.0, 7.28, 12.15], [-1.82, 1.82, 12.15], [-1.82, 1.82, 14.73], [0.0, 7.28, 14.73], [0.0, 7.28, 17.3], [-1.82, 1.82, 17.3], [-1.73, 1.8, 19.89], [-0.02, 7.39, 19.87], [-0.33, 7.35, 22.43], [-1.26, 2.14, 22.84], [-5.41, 7.29, 43.26], [-3.76, 10.57, 43.28], [-4.18, 4.45, 43.34], [-3.1, 8.11, 43.36], [1.16, 5.98, 43.36], [-1.13, 2.92, 43.34], [-3.49, 2.01, 43.18], [-1.82, 5.36, 43.14], [-0.75, 7.49, 41.7], [-2.15, 10.11, 41.51], [2.18, 7.94, 41.5], [-6.16, 5.78, 41.49], [0.9, 6.31, 41.35], [-0.88, 2.65, 41.34], [-4.55, 4.49, 41.34], [-2.69, 8.11, 41.35], [-2.89, 3.21, 41.08], [-3.28, 6.13, 41.11], [-0.32, 4.65, 41.11], [-4.67, 8.75, 41.02], [-3.66, 10.79, 39.38], [-5.49, 7.11, 39.31], [-2.34, 8.2, 39.27], [0.78, 6.65, 39.26], [-4.9, 4.4, 39.25], [-0.74, 2.32, 39.25], [-1.75, 5.5, 39.17], [-3.59, 1.82, 39.13], [-2.61, 3.78, 37.56], [-3.88, 6.44, 37.48], [0.29, 4.36, 37.48], [-4.37, 9.35, 37.44], [-0.89, 2.67, 37.22], [0.94, 6.31, 37.22], [-2.71, 8.13, 37.22], [-4.53, 4.49, 37.22], [-1.04, 6.92, 37.0], [-1.53, 9.82, 36.96], [1.58, 8.27, 36.96], [-6.45, 5.2, 36.89], [-5.47, 7.16, 35.3], [-3.67, 10.76, 35.26], [-4.15, 4.59, 35.18], [-1.02, 3.04, 35.18], [-3.08, 8.04, 35.18], [1.08, 5.96, 35.18], [-3.56, 1.88, 35.1], [-1.76, 5.48, 35.06], [-0.78, 7.43, 33.47], [-2.05, 10.1, 33.39], [2.12, 8.01, 33.39], [-6.19, 5.72, 33.35], [0.94, 6.32, 33.13], [-0.88, 2.68, 33.13], [-4.52, 4.5, 33.13], [-2.7, 8.14, 33.13], [-2.85, 3.29, 32.91], [-3.35, 6.19, 32.88], [-0.23, 4.64, 32.87], [-4.62, 8.86, 32.8], [-3.64, 10.81, 31.21], [-5.48, 7.13, 31.17], [-2.32, 8.25, 31.09], [0.8, 6.69, 31.09], [-4.89, 4.41, 31.09], [-0.74, 2.33, 31.09], [-1.73, 5.53, 31.01], [-3.57, 1.85, 30.97], [-2.6, 3.82, 29.41], [-3.89, 6.51, 29.31], [0.32, 4.35, 29.3], [-4.35, 9.37, 29.18], [-0.89, 2.69, 29.04], [0.94, 6.32, 29.06], [-2.66, 8.15, 29.05], [-4.51, 4.53, 29.06], [-1.03, 6.88, 28.87], [-5.12, 2.57, 28.81], [1.56, 8.27, 28.78], [-6.45, 5.22, 28.72], [-5.39, 7.16, 27.13], [-3.62, 10.83, 27.05], [-4.17, 4.77, 27.03], [-2.76, 8.04, 26.99], [0.98, 5.9, 26.99], [-1.19, 3.02, 27.01], [-3.59, 1.89, 26.9], [-1.76, 5.5, 26.79], [-0.65, 7.34, 24.97], [-5.57, 2.9, 25.31], [2.03, 7.94, 25.24], [0.87, 1.92, 25.39], [1.06, 6.11, 25.02], [-1.05, 2.61, 24.99], [-4.61, 4.73, 25.0], [-2.5, 8.26, 24.98], [-2.93, 3.46, 24.82], [-3.41, 6.38, 24.79], [-0.12, 4.47, 24.72], [-4.41, 8.94, 24.9]], "largest_force_eV_per_A": 0.073}, "run_times": ["structure search with the learned potential PET-MAD and D3 (170 atoms): 368 s on 16 vCPUs (Intel Xeon).", "r²SCAN+rVV10 potentials and edges of a bulk crystal in our DFT code, 2 runs (2 to 20 atoms): 6 to 13 s each on 16 vCPUs (AMD EPYC, Intel Xeon).", "HSE06 band edges of a bulk crystal in our DFT code (2 atoms): 6 s on 16 vCPUs (Intel Xeon).", "HSE06 band edges of a bulk crystal in our DFT code (20 atoms): 32 s on 60 vCPUs (AMD EPYC).", "r²SCAN+rVV10 relaxation of a slab in our DFT code, 5 runs (70 to 170 atoms): 30 to 896 s each on 16 vCPUs (AMD EPYC, Intel Xeon).", "r²SCAN+rVV10 single point of a slab in our DFT code, 5 runs (70 to 170 atoms): 36 to 517 s each on 16 vCPUs (AMD EPYC, Intel Xeon)."]}